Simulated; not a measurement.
{"series": "Single impacts of Ne at 25 eV on bare faces of the class: layered, along the normal, aimed at a point 0.1 Å from the highest atom of the first element in the host's formula", "what_changes": "the material or face, and with it the cell", "about": "These values are gathered from the members' own records, and the series may have further members that aren't given here. A pair of members is compared in the methods that have both. The methods disagree on it if two put it in opposite orders, each by more than any stated margin, and it's otherwise too close to tell if one is within that margin. Signs are counted likewise. A percentage is null where the mean size is within the margin. Agreement between methods doesn't show that they're right.", "quantities": [{"quantity": "the share of its energy that the projectile takes away, in %", "methods_and_checks": [{"for": ["a free monolayer of h-BN", "a monolayer of MoS₂"], "about": "Each value is from one trajectory of a neutral atom into a slab at rest, by Born–Oppenheimer dynamics in VASP in the functional that is named. It hasn't been checked against measurements. The periodic cells are small, which can change what leaves and the damage. Such cells were tested against much larger ones with Ar, on a learned potential. Where either cell lost an atom off its top, both lost as many in about 70%. The counts of broken bonds differed by 28% of their mean. Bonds are judged by distance."}, {"for": ["a free sheet of graphene"], "about": "Each value is from one trajectory of a neutral atom into a slab at rest, by Born–Oppenheimer dynamics in VASP in the functional that is named. In r²SCAN this method passed our check against measured scattering and trapping of noble gases on graphite, which doesn't test damage or sputtering. The periodic cells are small, which can change what leaves and the damage. Such cells were tested against much larger ones with Ar, on a learned potential. Where either cell lost an atom off its top, both lost as many in about 70%. The counts of broken bonds differed by 28% of their mean. Bonds are judged by distance."}], "members": [{"member": "a free monolayer of h-BN", "note": "In r²SCAN: The Ne is reflected, and keeps 1.72 eV (6.9% of its energy). Nothing else leaves within 185 fs. No bond is left broken or new.", "r²SCAN": 6.9}, {"member": "a free sheet of graphene", "note": "In r²SCAN: The Ne is reflected, and keeps 1.78 eV (7.1% of its energy). Nothing else leaves within 131 fs. No bond is left broken or new.", "r²SCAN": 7.1}, {"member": "a monolayer of MoS₂", "note": "In r²SCAN: The Ne is reflected, and keeps 8.14 eV (32.6% of its energy). Nothing else leaves within 701 fs. No bond is left broken or new. Its own record lists a doubt.", "r²SCAN": 32.6}]}, {"quantity": "the projectile's greatest depth beneath the host's highest atom, in Å", "methods_and_checks": [{"for": ["a free monolayer of h-BN", "a monolayer of MoS₂"], "about": "Each value is from one trajectory of a neutral atom into a slab at rest, by Born–Oppenheimer dynamics in VASP in the functional that is named. It hasn't been checked against measurements."}, {"for": ["a free sheet of graphene"], "about": "Each value is from one trajectory of a neutral atom into a slab at rest, by Born–Oppenheimer dynamics in VASP in the functional that is named. In r²SCAN this method passed our check against measured scattering and trapping of noble gases on graphite, which doesn't test damage or sputtering."}], "members": [{"member": "a free monolayer of h-BN", "r²SCAN": -0.73}, {"member": "a free sheet of graphene", "r²SCAN": -0.77}, {"member": "a monolayer of MoS₂", "note": "Its own record lists a doubt.", "r²SCAN": 0.17}]}, {"quantity": "the greatest kinetic energy of any of the slab's atoms, in eV", "methods_and_checks": [{"for": ["a free monolayer of h-BN", "a monolayer of MoS₂"], "about": "Each value is from one trajectory of a neutral atom into a slab at rest, by Born–Oppenheimer dynamics in VASP in the functional that is named. It hasn't been checked against measurements."}, {"for": ["a free sheet of graphene"], "about": "Each value is from one trajectory of a neutral atom into a slab at rest, by Born–Oppenheimer dynamics in VASP in the functional that is named. In r²SCAN this method passed our check against measured scattering and trapping of noble gases on graphite, which doesn't test damage or sputtering."}], "members": [{"member": "a free monolayer of h-BN", "r²SCAN": 8.71}, {"member": "a free sheet of graphene", "r²SCAN": 8.37}, {"member": "a monolayer of MoS₂", "note": "Its own record lists a doubt.", "r²SCAN": 5.86}]}, {"quantity": "the potential energy at the step with the greatest force on the projectile, in eV", "methods_and_checks": ["Single points in VASP on structures from one r²SCAN trajectory for each member, counted from the slab at rest and the projectile far away. All the methods share those structures, and what an impact leaves is partly chance, so their agreement doesn't make a jump between members a trend. No such energy has been checked against a measurement."], "members": [{"member": "a free monolayer of h-BN", "r²SCAN": 15.29, "r²SCAN+rVV10": 15.21, "PBEsol": 14.81, "RPBE": 15.87}, {"member": "a free sheet of graphene", "r²SCAN": 15.35, "r²SCAN+rVV10": 15.26, "PBEsol": 14.71, "RPBE": 15.74}, {"member": "a monolayer of MoS₂", "note": "Its own record lists a doubt.", "r²SCAN": 18.93, "r²SCAN+rVV10": 18.82, "PBEsol": 18.07, "RPBE": 19.49, "HSE06": 18.86}], "agreement": {"margin": 0.2, "all methods": {"on_each_member's_sign": {"agree": 3, "disagree": 0}, "on_each_pair's_order": {"agree": 2, "disagree": 0, "too_close_to_tell": 1}}, "r²SCAN+rVV10 against r²SCAN": {"on_each_member's_sign": {"agree": 3, "disagree": 0}, "on_each_pair's_order": {"agree": 2, "disagree": 0, "too_close_to_tell": 1}, "mean_difference": -0.0933, "mean_absolute_difference_as_percent_of_the_mean_size": 0.6, "mean_absolute_difference_in_changes_between_members_as_percent_of_their_mean_size": 0.8}, "PBEsol against r²SCAN": {"on_each_member's_sign": {"agree": 3, "disagree": 0}, "on_each_pair's_order": {"agree": 2, "disagree": 0, "too_close_to_tell": 1}, "mean_difference": -0.66, "mean_absolute_difference_as_percent_of_the_mean_size": 4.0, "mean_absolute_difference_in_changes_between_members_as_percent_of_their_mean_size": 10.4}, "RPBE against r²SCAN": {"on_each_member's_sign": {"agree": 3, "disagree": 0}, "on_each_pair's_order": {"agree": 2, "disagree": 0, "too_close_to_tell": 1}, "mean_difference": 0.51, "mean_absolute_difference_as_percent_of_the_mean_size": 3.1, "mean_absolute_difference_in_changes_between_members_as_percent_of_their_mean_size": 5.2}}}]}